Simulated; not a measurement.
{"formula": "La2Ni9Ga", "space_group": "Cmmm", "property": "Bader charges", "method": {"name": "r²SCAN, with Bader's analysis of the density", "program": "our DFT code", "known_error": "In our tests on over 100 crystals, our DFT code's and VASP's mean charges of an element differed by 0.01 e in the median, and by about 0.3 e at most, in perchlorates, where our DFT code's match a calculation with all the electrons."}, "notes": ["A Bader charge is not an oxidation state: in a salt it's usually smaller, and in an alloy it also counts how the atoms share the space.", "Our own script averages the atoms' charges, and gives any maximum of the density on a bond between two like atoms of a non-metal or metalloid to those atoms.", "Electrons between the atoms, as in an electride, count as an atom's unless the density has a maximum there."], "caution": "The crystal's structure or ground state is in some doubt; see the notes after the results.", "structure": {"cell": {"a": 5.017, "b": 8.56, "c": 7.974}, "sites": [["La", "4k", 0, 0, 0.2374], ["Ni", "2b", 0.5, 0, 0], ["Ni", "4e", 0.25, 0.25, 0], ["Ni", "4f", 0.25, 0.25, 0.5], ["Ni", "8n", 0, 0.3306, 0.2485], ["Ga", "2c", 0.5, 0, 0.5]], "relaxed_in": "r²SCAN", "starting_structure": "a guess, made by putting other elements into another crystal's structure, and relaxing or resizing it with learned potentials"}, "values": {"mean_charges_e": {"La": 1.43, "Ni": -0.32, "Ga": 0.05}, "mean_basin_volumes_Å3": {"La": 19.3, "Ni": 13.1, "Ga": 14.2}}, "ground_state": {"method": "r²SCAN", "program": "our DFT code", "energy_above_hull_meV_per_atom": 5, "magnetic_order": "ferromagnetic"}, "notes_on_the_results": {"notes": ["The remaining notes are on the crystal's structure and ground state.", "DFT often gives a metal weak moments that the real one lacks, so this one's may not be real."]}, "run_times": {"this_property": ["Our DFT code, r²SCAN single point with Bader charges (12 atoms, 480 k-points, spin-polarised): 58 s on 16 vCPUs (AMD EPYC)."]}}